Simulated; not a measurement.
{"material": "P-3m1 Pd₃P₂S₈(0001) on Fm-3m HgF₂(111)", "family": "junctions of semiconductors and insulators", "design": {"substrate": "HgF2", "film": "Pd3P2S8", "fit": 1}, "method": "One abrupt interface between two stoichiometric slabs in vacuum, at 0 K, with the film strained to the substrate. Indices are on the axes of each space group's standard setting. Each crystal was relaxed beforehand in r²SCAN+rVV10 in VASP. The learned potential PET-MAD ranked its faces and endings, and with D3 chose the arrangement, and but for magnetic metals and some other magnets set the film's thinning and inner displacements and each slab's far face, which DFT holds as they are. r²SCAN+rVV10 in our DFT code (PAW, 480 eV, dipole correction) relaxed up to 6 Å on each side of the interface, and the same atoms of each slab alone, for up to three pairs of endings. The values are those of the pair with the highest work of separation less the cost of its two cuts, which is the potential's less what the bare slabs gain in DFT. Band edges are those of the unstrained bulk crystals in HSE06, plus any spin–orbit shift from r²SCAN in VASP, lined up by the atoms' potentials in each slab's middle, and followed to the interface along any field there.", "check_against_measurements": {"summary": "The valence offsets were compared with published measurements on 103 pairs, whatever face was measured, and the conduction offsets on 40, many of them derived from measured gaps. They were 0.91 and 0.93 eV off (root mean square). Half of the valence offsets were within 0.38 eV, but 19 missed by over 1 eV, and the worst by 3.9 eV. Sorted afterwards, those with a face that is said to be made neutral by a partly filled plane, or with a warning of a field, did no better than predicting no change, and those with a gap of over 6 eV were about 1.2 eV off. The work and the dipole are unchecked. About a fifth of the library was added after this comparison: most of its magnets, ordered alloys and semimetals, every crystal of over 24 atoms, and those with Pr, Nd or a noble gas.", "properties": {"valence offset": {"bar": "missed, with a mean error in a change of 0.92 eV, against a bar of 0.35 and 1.76 for predicting no change", "least_change_taken_as_resolved": "0.95 eV"}, "conduction offset": {"bar": "missed, with a mean error in a change of 0.70 eV, against a bar of 0.35 and 1.42 for predicting no change", "least_change_taken_as_resolved": "0.95 eV"}}}, "known_limit": "Our DFT code often warns that a k-mesh, which is shifted off Γ, lacks the crystal's symmetry. For 107 bulk crystals with that warning, the HSE06 gaps were within 0.1 eV of VASP's. Its effect on the slabs is untested.", "warnings": ["Nothing tests how far the two crystals would react in time, or whether this interface could be grown. Other faces, endings or oxygen contents can give very different values."], "substrate": {"formula": "HgF2", "space_group": "Fm-3m", "lattice_lengths_A": [5.54, 5.54, 5.54], "face": "(111)", "cells_in_the_ending": 1, "outer_planes_before_relaxing": "F, Hg at 0.8 Å, F at 1.6 Å", "on_the_relaxed_bare_face": "each element's outermost atom lies at a depth of 0.0 Å for F and 0.8 Å for Hg", "hse06_gap_eV": 2.48, "r2scan_rvv10_gap_without_spin_orbit_coupling_eV": 1.44, "spin_orbit_coupling_included": true, "bare_ionisation_energy_eV": 8.74, "bare_electron_affinity_eV": 6.25}, "film": {"formula": "Pd3P2S8", "space_group": "P-3m1", "lattice_lengths_A": [6.863, 6.863, 7.261], "face": "(0001)", "cells_in_the_ending": 1, "outer_planes_before_relaxing": "S, P at 1.9 Å, S₃ at 3.0 Å", "on_the_relaxed_bare_face": "each element's outermost atom lies at a depth of 0.0 Å for S, 1.9 Å for P and 4.4 Å for Pd", "note": "The lattice lengths are the unstrained crystal's, and the bare levels the strained film's.", "hse06_gap_eV": 2.52, "r2scan_rvv10_gap_without_spin_orbit_coupling_eV": 1.69, "spin_orbit_coupling_included": true, "bare_ionisation_energy_eV": 7.0, "bare_electron_affinity_eV": 4.48}, "fit": "1 cell of Pd₃P₂S₈(0001) on 3 of HgF₂(111), with [2-1-10] along [1-21], in 39.9 Å² and 102 atoms; the film is strained by −1.1% and −1.1% in the plane and +1.2% along its normal", "values": {"valence_offset_eV": 1.27, "conduction_offset_eV": 1.31, "work_of_separation_J_per_m2": 0.15, "shortest_distance_across_A": 3.07, "interface_dipole_eV": -0.47, "alignment": "staggered (type II), with the lower conduction edge in HgF₂ and the higher valence edge in Pd₃P₂S₈"}, "standard_errors": {}, "definitions": {"valence_offset_eV": "The film's valence edge less the substrate's.", "conduction_offset_eV": "The film's conduction edge less the substrate's.", "work_of_separation_J_per_m2": "The energy to part the interface into two relaxed slabs, with the film still strained.", "shortest_distance_across_A": "The shortest distance between an atom of the substrate and one of the film.", "interface_dipole_eV": "How far joining raises the film's levels against the substrate's, from where a common vacuum level puts them."}, "search": ["the learned potential PET-MAD, with D3's dispersion, relaxed 32 placings, and has a work of separation of 0.12 J/m² for this one", "HgF₂ ends, before relaxing and in one cell of its face, in F, Hg at 0.8 Å, F at 1.6 Å", "Pd₃P₂S₈ ends, before relaxing and in one cell of its face, in S, P at 1.9 Å, S₃ at 3.0 Å"], "other_endings": [], "bonding": "shortest distance across 3.07 Å (S–F, the film's atom first); contacts within 1.17 times their covalent radii and 0.7 Å of both atoms' shortest: none", "structure": {"cell_A": [[0.0, 6.785, 0.0], [-5.876, -3.393, 0.0], [0.0, 0.0, 60.48]], "symbols": "F Hg F F Hg F F Hg F F Hg F F Hg F F Hg F F Hg F F Hg F F Hg F F Hg F F Hg F F Hg F F Hg F F Hg F F Hg F F Hg F F Hg F F Hg F F Hg F F Hg F F Hg F S P S S S Pd Pd Pd S S S P S S P S S S Pd Pd Pd S S S P S S P S S S Pd Pd Pd S S S P S", "substrate_atoms": 63, "positions_from_the_learned_potential_A": [[-3.92, 2.27, 7.14], [-3.92, 0.01, 7.9], [-1.96, 1.14, 8.7], [-3.92, 0.0, 10.34], [-1.96, 1.13, 11.11], [-3.92, 2.26, 11.91], [-1.96, 1.13, 13.51], [-3.92, 2.26, 14.31], [-3.92, -0.0, 15.11], [-3.92, 2.26, 16.71], [-3.92, -0.0, 17.51], [-1.96, 1.13, 18.31], [-3.92, -0.0, 19.91], [-1.96, 1.13, 20.71], [-3.92, 2.26, 21.5], [-1.95, 1.12, 23.11], [-3.92, 2.26, 23.9], [-3.92, 0.04, 24.69], [-3.92, 2.26, 26.44], [-3.92, -0.01, 27.1], [-1.9, 1.09, 27.88], [-0.0, 2.27, 7.14], [-0.0, 0.01, 7.9], [-3.92, -2.26, 8.7], [-0.0, 0.0, 10.34], [-3.92, 4.52, 11.11], [-0.0, 2.26, 11.91], [-3.92, 4.52, 13.51], [-5.88, -1.13, 14.31], [0.0, 0.0, 15.11], [-5.88, -1.13, 16.71], [0.0, 0.0, 17.51], [-3.92, 4.52, 18.31], [0.0, 0.0, 19.91], [-3.92, 4.52, 20.71], [-5.88, -1.13, 21.5], [-3.92, -2.25, 23.1], [-0.0, 2.26, 23.9], [-5.84, 3.37, 24.69], [-0.0, 2.26, 26.27], [-0.01, 0.0, 27.11], [-3.92, -2.19, 27.89], [-1.96, -1.12, 7.14], [-1.96, 3.4, 7.9], [-0.0, 4.53, 8.7], [-1.96, 3.39, 10.34], [-0.0, 4.52, 11.11], [-1.96, 5.65, 11.91], [-5.88, 1.13, 13.51], [-1.96, -1.13, 14.31], [-1.96, 3.39, 15.11], [-1.96, -1.13, 16.71], [-1.96, 3.39, 17.51], [-5.88, 1.13, 18.31], [-1.96, 3.39, 19.91], [-5.88, 1.13, 20.71], [-1.96, -1.13, 21.5], [-0.01, 4.52, 23.1], [-1.96, 5.65, 23.89], [-2.0, 3.37, 24.69], [-1.96, 5.65, 26.27], [-1.96, 3.39, 27.11], [-0.07, 4.48, 27.88], [-2.02, -1.14, 53.34], [-2.02, -1.13, 51.44], [-1.1, 0.45, 50.37], [-3.85, -1.14, 50.37], [-1.1, 4.07, 50.37], [-0.06, 5.65, 49.0], [-3.0, 0.56, 49.0], [-3.0, 3.95, 49.0], [-4.89, 0.67, 47.63], [-2.14, 2.26, 47.63], [-4.89, 3.84, 47.63], [-3.97, 2.26, 46.57], [-2.02, -1.14, 46.01], [-3.97, 2.26, 44.66], [-2.01, -1.14, 44.1], [-1.1, 0.44, 43.04], [-3.84, -1.13, 43.04], [-1.11, 4.06, 43.04], [-0.06, 5.65, 41.66], [-2.99, 0.56, 41.66], [-2.99, 3.95, 41.66], [-4.89, 0.67, 40.28], [-2.14, 2.25, 40.28], [-4.89, 3.84, 40.28], [-3.97, 2.26, 39.22], [-2.02, -1.14, 38.66], [-3.97, 2.26, 37.31], [-2.01, -1.14, 36.75], [-1.1, 0.45, 35.7], [-3.85, -1.13, 35.7], [-1.09, 4.06, 35.7], [-0.05, 5.65, 34.33], [-2.99, 0.57, 34.33], [-2.99, 3.95, 34.33], [-4.88, 0.68, 32.96], [-2.14, 2.26, 32.96], [-4.88, 3.84, 32.96], [-3.97, 2.26, 31.86], [-3.97, 2.26, 29.98]], "relaxed_positions_A": [[-3.92, 2.27, 7.14], [-3.92, 0.01, 7.9], [-1.96, 1.14, 8.7], [-3.92, 0.0, 10.34], [-1.96, 1.13, 11.11], [-3.92, 2.26, 11.91], [-1.96, 1.13, 13.51], [-3.92, 2.26, 14.31], [-3.92, 0.0, 15.11], [-3.92, 2.26, 16.71], [-3.92, 0.0, 17.51], [-1.96, 1.13, 18.31], [-3.92, 0.0, 19.91], [-1.96, 1.13, 20.71], [-3.92, 2.26, 21.5], [-1.95, 1.12, 23.1], [-3.92, 2.27, 23.89], [-3.92, 0.05, 24.68], [-3.91, 2.27, 26.43], [-3.93, -0.01, 27.09], [-1.89, 1.09, 27.83], [-0.0, 2.27, 7.14], [-0.0, 0.01, 7.9], [-3.92, -2.26, 8.7], [-0.0, 0.0, 10.34], [-3.92, 4.52, 11.11], [0.0, 2.26, 11.91], [-3.92, 4.52, 13.51], [-5.88, -1.13, 14.31], [0.0, 0.0, 15.11], [-5.88, -1.13, 16.71], [0.0, 0.0, 17.51], [-3.92, 4.52, 18.31], [0.0, 0.0, 19.91], [-3.92, 4.52, 20.71], [-5.88, -1.13, 21.5], [-3.92, -2.24, 23.09], [0.0, 2.27, 23.88], [-5.84, 3.38, 24.67], [-0.0, 2.25, 26.22], [-0.02, 0.0, 27.08], [-3.92, -2.18, 27.82], [-1.96, -1.12, 7.14], [-1.96, 3.4, 7.9], [-0.0, 4.53, 8.7], [-1.96, 3.39, 10.34], [-0.0, 4.52, 11.11], [-1.96, 5.65, 11.91], [-5.88, 1.13, 13.51], [-1.96, -1.13, 14.31], [-1.96, 3.39, 15.11], [-1.96, -1.13, 16.71], [-1.96, 3.39, 17.51], [-5.88, 1.13, 18.31], [-1.96, 3.39, 19.91], [-5.88, 1.13, 20.71], [-1.96, -1.13, 21.5], [-0.01, 4.52, 23.09], [-1.96, 5.65, 23.88], [-2.0, 3.37, 24.68], [-1.97, 5.66, 26.23], [-1.95, 3.4, 27.08], [-0.08, 4.48, 27.84], [-2.02, -1.14, 53.23], [-2.01, -1.14, 51.34], [-1.1, 0.45, 50.27], [-3.84, -1.14, 50.26], [-1.09, 4.06, 50.26], [-0.05, 5.65, 48.89], [-2.99, 0.56, 48.89], [-2.99, 3.95, 48.89], [-4.89, 0.67, 47.52], [-2.14, 2.25, 47.52], [-4.88, 3.84, 47.52], [-3.97, 2.26, 46.46], [-2.01, -1.14, 45.9], [-3.97, 2.26, 44.56], [-2.01, -1.14, 44.0], [-1.09, 0.44, 42.93], [-3.84, -1.13, 42.93], [-1.1, 4.06, 42.93], [-0.05, 5.65, 41.55], [-2.99, 0.56, 41.55], [-2.99, 3.95, 41.55], [-4.89, 0.67, 40.17], [-2.14, 2.25, 40.17], [-4.88, 3.84, 40.17], [-3.97, 2.26, 39.11], [-2.01, -1.14, 38.55], [-3.97, 2.26, 37.21], [-2.01, -1.14, 36.65], [-1.09, 0.44, 35.57], [-3.84, -1.13, 35.57], [-1.08, 4.07, 35.57], [-0.04, 5.65, 34.19], [-2.99, 0.56, 34.19], [-2.98, 3.95, 34.2], [-4.88, 0.67, 32.81], [-2.13, 2.26, 32.81], [-4.87, 3.84, 32.81], [-3.96, 2.25, 31.74], [-3.95, 2.26, 29.85]], "largest_force_eV_per_A": 0.127}, "run_times": ["structure search with the learned potential PET-MAD and D3 (102 atoms): 419 s on 16 vCPUs (AMD EPYC).", "r²SCAN+rVV10 potentials and edges of a bulk crystal in our DFT code, 2 runs (3 to 13 atoms): 5 to 12 s each on 16 vCPUs (AMD EPYC, Intel Xeon).", "HSE06 band edges of a bulk crystal in our DFT code, 2 runs (3 to 13 atoms): 7 to 12 s each on 16 vCPUs (AMD EPYC).", "r²SCAN+rVV10 relaxation of a slab in our DFT code, 3 runs (39 to 102 atoms): 60 to 638 s each on 16 vCPUs (AMD EPYC, Intel Xeon).", "r²SCAN+rVV10 single point of a slab in our DFT code, 3 runs (39 to 102 atoms): 44 to 166 s each on 16 vCPUs (AMD EPYC, Intel Xeon)."]}